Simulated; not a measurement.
{"subject": "Diffusion of N along the coherent interface of Rh(111) with Ru(0001)", "series": ["Solutes and the host's own atoms diffusing along the coherent interface of Rh(111) with Ru(0001), in which the moving element changes", "Diffusion of N along interfaces of Rh (fcc), in which the liner or cap changes"], "method": "Plane-wave PAW r²SCAN, at a cutoff of 510 eV, with no spin–orbit coupling, zero-point energy, tunnelling or entropy. The periodic cell has 132 sites and one defect, 9.3 Å from its images. Its size is fixed, as are the atoms at its second interface, 15.4 Å away through the Rh and 8.5 Å on the other side. The perfect crystal's cell has 108 sites, and meshes that are about as dense. A learned potential proposed the defect's forms and the hops between them, some of several atoms at once, from 4.5 Å into the Rh, where heights are negative, to 1.0 Å beyond the interface. The guest wasn't tried on the sites of the Ru or inside that, where it may lie lower. An optimiser of ours then relaxed on r²SCAN's forces the forms that might be lowest, and the forms and saddles of the lowest routes, aiming at 0.03 eV/Å, on 6 k-points and with a Gaussian smearing of 0.25 eV. Those runs had no spin. Hops in which atoms pass from site to site in a ring round the cell were left out. Each relaxed hop was traced from end to end, in steps that move no atom by more than about 1 Å, so a short one may have no points but its ends and its top. No frequencies were calculated. Each energy is a single point on 33 k-points, with a search for lower electronic states, extrapolated from a smearing of 0.15 eV. There the program solves a few k-points and interpolates to the rest, and the search's trials take a coarser mesh. The other methods are such single points on r²SCAN's deciding structures, on 33 k-points, scaled to their own volume of Rh: PBEsol (480 eV, lengths × 0.9943) and RPBE (480 eV, lengths × 1.0142). Lengths, charges and moments are r²SCAN's. A route is a chain of hops that carries N on without end, at least partly along the named direction, and its migration barrier is its highest point over that defect's lowest form. Each activation energy counts from the lowest state in its own cell, so where the interface binds the mover it can have a higher one than the crystal and still carry more. An activation energy adds the cost of forming that defect from the lowest state of N in the same cell, with the host's atoms taken from or given to the perfect crystal. N was made to travel only as an interstitial.", "known_errors": "In random cases without a gap, a second search, twice as hard and on another potential, changed the easiest direction's value by 0.03 eV on average (2% of the mean value), and by over 0.1 eV in 4 of 32, and the other direction's by 0.02 eV on average (1% of the mean value), and by over 0.1 eV in 3 of 32. In tests, mostly of metals' grain boundaries, a new search in a cell of about twice the area changed the easiest direction's value by 0.15 eV on average (8% of the mean value), and by over 0.1 eV in 7 of 12, and the other direction's by 0.13 eV on average (6% of the mean value), and by over 0.1 eV in 3 of 11. One ordered boundary or interface at 0 K isn't a real one, which is more disordered and has many routes.", "lab_check": "This sort missed its lab check, of activation energies along wires' interfaces. Differences between liners or caps were off by 0.39 eV, or 128% of their measured size. Real liners and caps are often amorphous, and ours are crystals.", "clean_interface": {"method": "r²SCAN", "surface_cells_of_wire_and_partner": [1, 1], "angle_between_their_shortest_lattice_vectors_deg": 0.0, "wire_strain_percent": 0, "partner_principal_strains_percent": [-0.6, -0.6], "wire_thickness_A": 15.4, "partner_thickness_A": 8.5, "wire_atoms_in_a_full_layer": 12, "wire_atoms_added_at_the_interface": 0, "wires_outer_layers": [{"atoms": 12, "spacing_from_the_partners_first_layer_A": 2.16}], "pairs_across_the_interface": {"Rh-Ru": {"shortest_A": 2.66, "within_3.46_A": {"pairs_per_nm2": 48.0, "mean_A": 2.66}}}, "work_of_separation_J_m2": 5.1, "work_of_parting_one_layer_within_the_wire_J_m2": 4.34, "found_by": "learned potentials' searches over translations and the number of the wire's atoms, with the lowest forms relaxed in r²SCAN. The orientation and termination were chosen, and the interface was kept sharp."}, "in_the_perfect_crystal": [{"defect": "N on a site", "searched": {"PET-MAD": {"starts": 5, "forms": 2}, "r²SCAN": {"forms": 2}}, "forms": [{"form": "A", "N": {"neighbours_A": {"Rh": [1.96, 1.97, 1.97, 1.97, 1.97]}, "next_atom_beyond_those_A": 3.33, "Voronoi_volume_A3": 10.8, "from_the_nearest_Rh_site_A": 1.89, "Bader_charge_e": -0.85}, "over_the_lowest_form_eV": {"r²SCAN": 0.0}}], "lowest_form_over_the_lowest_state_of_N_here_eV": {"r²SCAN": 0.94, "PBEsol": 1.16, "RPBE": 0.86}}, {"defect": "N as an interstitial", "searched": {"PET-MAD": {"starts": 23, "forms": 2, "paths": 8}, "r²SCAN": {"forms": 2, "paths": 1}}, "forms": [{"form": "A", "N": {"neighbours_A": {"Rh": [2.0, 2.0, 2.0, 2.0, 2.0, 2.0]}, "next_atom_beyond_those_A": 3.35, "Voronoi_volume_A3": 8.0, "Bader_charge_e": -0.91}, "over_the_lowest_form_eV": {"r²SCAN": 0.0}}, {"form": "B", "N": {"neighbours_A": {"Rh": [1.86, 1.86, 1.86, 1.86]}, "next_atom_beyond_those_A": 3.18, "Voronoi_volume_A3": 9.7, "Bader_charge_e": -0.79}, "over_the_lowest_form_eV": {"r²SCAN": 0.11}}], "lowest_form_over_the_lowest_state_of_N_here_eV": {"r²SCAN": 0.0, "PBEsol": 0.0, "RPBE": 0.0}, "main_hops": [{"hop": 1, "between_forms": ["A", "B"], "atoms_that_move_A": [["N", 1.64]], "N_at_the_top": {"neighbours_A": {"Rh": [1.82, 1.82, 1.82]}, "next_atom_beyond_those_A": 2.45, "Voronoi_volume_A3": 9.1, "Bader_charge_e": -0.81}, "top_over_its_two_ends_eV": {"r²SCAN": [1.24, 1.13]}, "top_over_the_lowest_form_eV": {"r²SCAN": 1.24}}], "lowest_route_in_any_direction": {"hops_in_a_repeat": 2, "repeat_A": 2.69, "highest_hop": 1, "migration_barrier_eV": {"r²SCAN": 1.24, "PBEsol": 1.4, "RPBE": 1.13}}}], "at_the_interface": [{"defect": "N on a site", "searched": {"PET-MAD": {"starts": 10, "forms": 2}, "r²SCAN": {"forms": 1}}, "forms": [{"form": "A", "N": {"height_A": 0.01, "neighbours_A": {"Ru": [1.92, 1.92, 1.92]}, "next_atom_beyond_those_A": 2.91, "Voronoi_volume_A3": 12.7, "from_the_nearest_Rh_site_A": 1.09, "Bader_charge_e": -0.85}, "over_the_lowest_form_eV": {"r²SCAN": 0.0}}], "lowest_form_over_the_lowest_state_of_N_here_eV": {"r²SCAN": 1.19, "PBEsol": 1.39, "RPBE": 1.09}}, {"defect": "N as an interstitial", "searched": {"PET-MAD": {"starts": 77, "forms": 8, "paths": 105}, "r²SCAN": {"forms": 4, "paths": 3, "further_tops_looked_at": 5}}, "forms": [{"form": "A", "N": {"height_A": -2.23, "neighbours_A": {"Rh": [1.99, 1.99, 1.99, 2.02, 2.02, 2.02]}, "next_atom_beyond_those_A": 3.33, "Voronoi_volume_A3": 8.1, "Bader_charge_e": -0.92}, "over_the_lowest_form_eV": {"r²SCAN": 0.0}}, {"form": "B", "N": {"height_A": -4.4, "neighbours_A": {"Rh": [1.99, 2.0, 2.0, 2.0, 2.01, 2.01]}, "next_atom_beyond_those_A": 3.34, "Voronoi_volume_A3": 8.0, "Bader_charge_e": -0.9}, "over_the_lowest_form_eV": {"r²SCAN": 0.07}}, {"form": "C", "N": {"height_A": -2.74, "neighbours_A": {"Rh": [1.86, 1.86, 1.86, 1.87]}, "next_atom_beyond_those_A": 3.17, "Voronoi_volume_A3": 9.8, "Bader_charge_e": -0.81}, "over_the_lowest_form_eV": {"r²SCAN": 0.09}}], "lowest_form_over_the_lowest_state_of_N_here_eV": {"r²SCAN": 0.0, "PBEsol": 0.0, "RPBE": 0.0}, "main_hops": [{"hop": 1, "between_forms": ["C", "A"], "atoms_that_move_A": [["N", 1.63]], "N_at_the_top": {"height_A": -2.52, "neighbours_A": {"Rh": [1.82, 1.82, 1.84]}, "next_atom_beyond_those_A": 2.46, "Voronoi_volume_A3": 9.2, "Bader_charge_e": -0.82}, "top_over_its_two_ends_eV": {"r²SCAN": [1.14, 1.23]}, "top_over_the_lowest_form_eV": {"r²SCAN": 1.23}}, {"hop": 2, "between_forms": ["C", "A"], "atoms_that_move_A": [["N", 1.63]], "N_at_the_top": {"height_A": -2.52, "neighbours_A": {"Rh": [1.82, 1.82, 1.84]}, "next_atom_beyond_those_A": 2.46, "Voronoi_volume_A3": 9.2, "Bader_charge_e": -0.82}, "top_over_its_two_ends_eV": {"r²SCAN": [1.14, 1.23]}, "top_over_the_lowest_form_eV": {"r²SCAN": 1.23}}], "lowest_route_along_[-101]": {"hops_in_a_repeat": 2, "repeat_A": {"[-101]": 2.69, "[1-21]": 0.0}, "highest_hop": 2, "migration_barrier_eV": {"r²SCAN": 1.23, "PBEsol": 1.39, "RPBE": 1.11}}, "lowest_route_along_[1-21]": {"hops_in_a_repeat": 2, "repeat_A": {"[-101]": 1.34, "[1-21]": 2.33}, "highest_hop": 1, "migration_barrier_eV": {"r²SCAN": 1.23, "PBEsol": 1.39, "RPBE": 1.11}}}], "result": {"in the perfect crystal": {"carried_in_r²SCAN_by": "N as an interstitial", "activation_energy_eV": {"r²SCAN": 1.24, "PBEsol": 1.4, "RPBE": 1.13}}, "along [-101]": {"carried_in_r²SCAN_by": "N as an interstitial", "activation_energy_eV": {"r²SCAN": 1.23, "PBEsol": 1.39, "RPBE": 1.11}}, "along [1-21]": {"carried_in_r²SCAN_by": "N as an interstitial", "activation_energy_eV": {"r²SCAN": 1.23, "PBEsol": 1.39, "RPBE": 1.11}}, "segregation_energy_eV_negative_if_bound": {"r²SCAN": -0.14, "PBEsol": -0.11, "RPBE": -0.13}, "easiest_top_over_the_lowest_state_in_the_perfect_crystal_eV": {"r²SCAN": 1.09, "PBEsol": 1.28, "RPBE": 0.98}, "easiest_direction_less_the_perfect_crystal_eV": {"r²SCAN": -0.01, "PBEsol": -0.01, "RPBE": -0.03}, "agreement": "In r²SCAN, PBEsol and RPBE the difference is within 0.05 eV of zero.", "with_the_segregation_energy_counted": {"about": "That difference plus the segregation energy is the change in the activation energy of the flux of N, while it's dilute and in equilibrium with the perfect crystal. A strongly bound one soon fills its sites, and then gains less.", "easiest_direction_less_the_perfect_crystal_eV": {"r²SCAN": -0.14, "PBEsol": -0.12, "RPBE": -0.16}, "agreement": "The methods agree on the sign. In r²SCAN, PBEsol and RPBE that flux has a lower activation energy along the interface. They span 0.04 eV, or 25% of the largest."}, "log10_rates": {"about": "The common logarithm of (kT/h) exp(−E/kT), per second, with that activation energy as E. The prefactor is assumed, and entropies and correlation are left out, so it may be off by a few powers of ten.", "at_100_C": {"easiest direction": {"r²SCAN": -3.7, "PBEsol": -5.9, "RPBE": -2.1, "spread": 3.8}, "perfect crystal": {"r²SCAN": -3.9, "PBEsol": -6.0, "RPBE": -2.4, "spread": 3.6}}, "at_400_C": {"easiest direction": {"r²SCAN": 3.9, "PBEsol": 2.7, "RPBE": 4.8, "spread": 2.1}, "perfect crystal": {"r²SCAN": 3.9, "PBEsol": 2.7, "RPBE": 4.7, "spread": 2.0}}}}, "structures": {"of": "N as an interstitial, at the interface, relaxed in r²SCAN", "cell_A": [[8.0618, 4.6545, 0.0], [-8.0618, 4.6545, 0.0], [1.3436, -0.7757, 23.9322]], "interface_at_z_A": 11.97, "symbols": "Rh Ru Rh Ru Rh Ru Rh Ru Rh Ru Rh Ru Rh Ru Rh Ru Rh Ru Rh Ru Rh Ru Rh Ru Rh Rh Rh Rh Rh Rh Ru Ru Ru Rh Rh Rh Rh Rh Rh Ru Ru Ru Rh Rh Rh Rh Rh Rh Ru Ru Ru Rh Rh Rh Rh Rh Rh Ru Ru Ru Rh Rh Rh Rh Rh Rh Ru Ru Ru Rh Rh Rh Rh Rh Rh Ru Ru Ru Rh Rh Rh Rh Rh Rh Ru Ru Ru Rh Rh Rh Rh Rh Rh Ru Ru Ru Rh Rh Rh Rh Rh Rh Ru Ru Ru Rh Rh Rh Rh Rh Rh Ru Ru Ru Rh Rh Rh Rh Rh Rh Ru Ru Ru Rh Rh Rh Rh Rh Rh Ru Ru Ru N", "lowest_form_A": [[-4.04, 3.88, 21.58], [-1.35, 2.33, 19.42], [-5.38, 6.21, 21.58], [-2.7, 4.66, 19.42], [-0.01, 1.56, 21.58], [2.68, 0.0, 19.42], [-1.35, 3.88, 21.58], [1.33, 2.33, 19.42], [-2.7, 6.21, 21.58], [-0.01, 4.66, 19.42], [1.33, 3.88, 21.58], [4.02, 2.33, 19.42], [-0.01, 6.21, 21.58], [2.68, 4.66, 19.42], [-1.35, 8.54, 21.58], [1.33, 6.99, 19.42], [4.02, 3.88, 21.58], [6.71, 2.33, 19.42], [2.68, 6.21, 21.58], [5.36, 4.66, 19.42], [1.33, 8.54, 21.58], [4.02, 6.99, 19.42], [5.36, 6.21, 21.58], [8.05, 4.66, 19.42], [-2.7, 3.11, 23.81], [-2.7, 3.11, 2.06], [-1.36, 2.34, 4.24], [-4.04, 3.89, 6.44], [-2.74, 3.13, 8.63], [-1.42, 2.37, 10.92], [-4.04, 3.89, 13.06], [-1.36, 2.34, 15.18], [-4.04, 3.88, 17.31], [-4.04, 5.44, 23.81], [-4.04, 5.44, 2.06], [-2.7, 4.66, 4.25], [-5.38, 6.22, 6.43], [-4.03, 5.44, 8.65], [-2.69, 4.67, 10.89], [-5.38, 6.21, 13.06], [-2.7, 4.66, 15.17], [-5.38, 6.21, 17.31], [1.33, 0.78, 23.81], [1.33, 0.78, 2.06], [2.68, 0.01, 4.25], [-0.01, 1.56, 6.39], [1.4, 0.74, 8.59], [2.72, -0.02, 10.9], [-0.01, 1.56, 13.1], [2.68, 0.0, 15.18], [-0.01, 1.56, 17.32], [-0.01, 3.11, 23.81], [-0.01, 3.11, 2.06], [1.34, 2.34, 4.24], [-1.36, 3.89, 6.43], [-0.01, 3.18, 8.59], [1.4, 2.37, 10.92], [-1.35, 3.89, 13.06], [1.34, 2.33, 15.18], [-1.35, 3.89, 17.31], [-1.35, 5.44, 23.81], [-1.35, 5.43, 2.06], [-0.01, 4.66, 4.25], [-2.7, 6.21, 6.44], [-1.36, 5.44, 8.65], [-0.01, 4.7, 10.9], [-2.7, 6.21, 13.06], [-0.01, 4.66, 15.18], [-2.7, 6.21, 17.31], [2.68, 3.11, 23.81], [2.68, 3.11, 2.06], [4.02, 2.33, 4.25], [1.34, 3.89, 6.43], [2.72, 3.13, 8.63], [4.03, 2.32, 10.89], [1.34, 3.89, 13.06], [4.02, 2.33, 15.17], [1.34, 3.89, 17.31], [1.33, 5.44, 23.81], [1.34, 5.43, 2.06], [2.68, 4.66, 4.25], [-0.01, 6.21, 6.44], [1.35, 5.44, 8.65], [2.67, 4.67, 10.89], [-0.01, 6.21, 13.06], [2.68, 4.66, 15.17], [-0.01, 6.22, 17.31], [-0.01, 7.76, 23.81], [-0.01, 7.76, 2.06], [1.34, 6.99, 4.25], [-1.35, 8.53, 6.43], [-0.01, 7.72, 8.63], [1.35, 6.98, 10.89], [-1.35, 8.54, 13.06], [1.34, 6.99, 15.17], [-1.35, 8.54, 17.31], [5.36, 3.11, 23.81], [5.37, 3.11, 2.06], [6.71, 2.33, 4.25], [4.03, 3.89, 6.44], [5.37, 3.1, 8.65], [6.7, 2.33, 10.89], [4.02, 3.89, 13.06], [6.71, 2.33, 15.17], [4.02, 3.88, 17.31], [4.02, 5.44, 23.81], [4.02, 5.44, 2.06], [5.36, 4.66, 4.25], [2.68, 6.21, 6.44], [4.01, 5.44, 8.64], [5.32, 4.64, 10.9], [2.68, 6.21, 13.06], [5.36, 4.66, 15.18], [2.68, 6.21, 17.31], [2.68, 7.76, 23.81], [2.68, 7.76, 2.06], [4.02, 6.99, 4.25], [1.33, 8.53, 6.43], [2.67, 7.75, 8.65], [4.01, 6.98, 10.89], [1.34, 8.54, 13.06], [4.02, 6.99, 15.17], [1.34, 8.54, 17.31], [6.71, 5.44, 23.81], [6.71, 5.43, 2.06], [8.05, 4.66, 4.24], [5.36, 6.22, 6.43], [6.64, 5.39, 8.59], [8.05, 4.58, 10.92], [5.36, 6.21, 13.06], [8.05, 4.66, 15.18], [5.36, 6.21, 17.31], [-0.01, 1.55, 9.73]], "top_of_the_easiest_route_A": [[-4.04, 3.88, 21.58], [-1.35, 2.33, 19.42], [-5.38, 6.21, 21.58], [-2.7, 4.66, 19.42], [-0.01, 1.56, 21.58], [2.68, 0.0, 19.42], [-1.35, 3.88, 21.58], [1.33, 2.33, 19.42], [-2.7, 6.21, 21.58], [-0.01, 4.66, 19.42], [1.33, 3.88, 21.58], [4.02, 2.33, 19.42], [-0.01, 6.21, 21.58], [2.68, 4.66, 19.42], [-1.35, 8.54, 21.58], [1.33, 6.99, 19.42], [4.02, 3.88, 21.58], [6.71, 2.33, 19.42], [2.68, 6.21, 21.58], [5.36, 4.66, 19.42], [1.33, 8.54, 21.58], [4.02, 6.99, 19.42], [5.36, 6.21, 21.58], [8.05, 4.66, 19.42], [-2.69, 3.1, 23.8], [-2.69, 3.1, 2.05], [-1.33, 2.33, 4.22], [-4.03, 3.87, 6.43], [-2.65, 3.16, 8.65], [-1.36, 2.33, 10.88], [-4.05, 3.89, 13.06], [-1.36, 2.34, 15.17], [-4.04, 3.89, 17.31], [-4.04, 5.43, 23.8], [-4.03, 5.43, 2.06], [-2.68, 4.65, 4.25], [-5.37, 6.16, 6.38], [-4.02, 5.39, 8.63], [-2.7, 4.67, 10.89], [-5.39, 6.22, 13.06], [-2.7, 4.67, 15.17], [-5.39, 6.21, 17.31], [1.34, 0.78, 23.8], [1.34, 0.77, 2.05], [2.69, -0.02, 4.23], [0.01, 1.55, 6.43], [1.31, 0.71, 8.65], [2.67, 0.01, 10.89], [-0.02, 1.56, 13.06], [2.67, 0.01, 15.17], [-0.01, 1.56, 17.31], [-0.0, 3.11, 23.8], [0.0, 3.1, 2.05], [1.35, 2.32, 4.23], [-1.34, 3.88, 6.43], [-0.03, 3.1, 8.64], [1.3, 2.32, 10.9], [-1.36, 3.89, 13.06], [1.33, 2.33, 15.19], [-1.36, 3.89, 17.31], [-1.35, 5.43, 23.8], [-1.34, 5.43, 2.06], [0.0, 4.66, 4.24], [-2.68, 6.2, 6.44], [-1.33, 5.44, 8.64], [-0.03, 4.65, 10.89], [-2.7, 6.22, 13.05], [-0.02, 4.66, 15.18], [-2.7, 6.21, 17.31], [2.68, 3.11, 23.8], [2.69, 3.1, 2.05], [4.03, 2.32, 4.24], [1.34, 3.88, 6.4], [2.59, 2.9, 8.51], [4.03, 2.3, 10.91], [1.29, 3.87, 13.1], [4.02, 2.33, 15.18], [1.33, 3.89, 17.31], [1.34, 5.43, 23.8], [1.34, 5.43, 2.05], [2.69, 4.65, 4.23], [0.01, 6.2, 6.44], [1.34, 5.43, 8.64], [2.63, 4.69, 11.1], [-0.01, 6.22, 13.06], [2.67, 4.67, 15.19], [-0.01, 6.22, 17.31], [-0.0, 7.76, 23.8], [-0.0, 7.76, 2.06], [1.34, 6.98, 4.24], [-1.34, 8.53, 6.44], [-0.01, 7.74, 8.64], [1.33, 7.01, 10.9], [-1.36, 8.54, 13.05], [1.32, 7.0, 15.18], [-1.35, 8.54, 17.31], [5.37, 3.1, 23.8], [5.38, 3.1, 2.06], [6.72, 2.32, 4.25], [4.03, 3.87, 6.4], [5.39, 3.09, 8.63], [6.71, 2.33, 10.89], [4.03, 3.88, 13.11], [6.7, 2.34, 15.18], [4.02, 3.89, 17.31], [4.03, 5.43, 23.8], [4.03, 5.43, 2.05], [5.38, 4.65, 4.24], [2.68, 6.21, 6.4], [4.15, 5.6, 8.52], [5.4, 4.67, 10.91], [2.66, 6.26, 13.11], [5.37, 4.67, 15.18], [2.68, 6.22, 17.31], [2.68, 7.76, 23.8], [2.68, 7.75, 2.05], [4.04, 6.98, 4.23], [1.34, 8.52, 6.43], [2.67, 7.77, 8.64], [4.02, 7.02, 10.9], [1.33, 8.55, 13.06], [4.02, 7.0, 15.19], [1.33, 8.54, 17.31], [6.71, 5.43, 23.8], [6.72, 5.43, 2.06], [8.06, 4.65, 4.25], [5.42, 6.22, 6.38], [6.76, 5.44, 8.63], [8.04, 4.65, 10.89], [5.36, 6.22, 13.06], [8.05, 4.66, 15.17], [5.36, 6.22, 17.31], [3.35, 4.26, 9.45]]}, "run_times": ["search for forms and paths on the learned potential PET-MAD, 16 runs (108 to 133 atoms): 2 to 395 s each on 8 vCPUs (AMD EPYC, AMD EPYC 9755, Intel Xeon).", "search for forms and paths on the learned potential PET-MAD, 2 runs (108 to 133 atoms): 20 to 1,202 s each on 16 vCPUs (Intel Xeon, Intel Xeon 6975P-C).", "force constants on the learned potential PET-MAD, from which DFT's optimiser starts, 7 runs (108 to 133 atoms): 39 to 103 s each on 8 vCPUs (AMD EPYC, AMD EPYC 9755, Intel Xeon).", "r²SCAN relaxations of forms, paths and saddles in the DFT code, 10 runs (108 to 133 atoms): 10 to 78 s each on one H100.", "r²SCAN single point, with a search for lower electronic states, in the DFT code, 12 runs (108 to 133 atoms): 38 to 58 s each on one H100.", "PBEsol stresses of the perfect crystal, for its lattice, in the DFT code (1 atoms): 6 s on 16 vCPUs (AMD EPYC).", "PBEsol single point, with a search for lower electronic states, in the DFT code, 6 runs (108 to 133 atoms): 25 to 48 s each on one H100.", "RPBE stresses of the perfect crystal, for its lattice, in the DFT code (1 atoms): 5 s on 16 vCPUs (AMD EPYC).", "RPBE single point, with a search for lower electronic states, in the DFT code, 6 runs (108 to 133 atoms): 30 to 36 s each on one H100.", "r²SCAN relaxations of forms, paths and saddles in the DFT code, 4 runs (108 to 109 atoms): 277 to 418 s each on 8 vCPUs (AMD EPYC, Intel Xeon).", "PBEsol single point, with a search for lower electronic states, in the DFT code, 2 runs (109 atoms): 154 to 305 s each on 16 vCPUs (AMD EPYC).", "RPBE single point, with a search for lower electronic states, in the DFT code, 2 runs (109 atoms): 165 to 391 s each on 16 vCPUs (AMD EPYC, Intel Xeon).", "PBEsol single point, with a search for lower electronic states, in the DFT code (108 atoms): 21 s on one H200.", "RPBE single point, with a search for lower electronic states, in the DFT code (108 atoms): 22 s on one H200."]}